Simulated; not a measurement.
{"formula": "La3AuGeSe7", "space_group": "P6_3", "property": "orbital make-up of the electronic states", "method": {"name": "r²SCAN+rVV10, with Löwdin's projections of the states", "program": "our DFT code", "known_error": "In our tests on 61 crystals, our DFT code and VASP agreed within 0.05 eV on a centre and 1 point on a share nine times in ten, but another choice of orbitals often changes a share by 10 to 60% of itself, and typically moves a centre by 0.1 eV, or by 0.3 for an early metal's d and 0.7 for a metal's p."}, "notes": ["Our DFT code projects the states on free atoms' orbitals, made orthogonal by Löwdin's method, and our own script averages over energy, so counts and shares are approximate.", "A shell's centre is the mean energy of the middle 80% of its filled states, over all its element's atoms, and its marks are the means around their 10% and 90% points. Its count includes its share of the bonds, so a formally empty shell has one too.", "Energies are from the valence-band top, and states are counted down to −12 eV, or −17 for La 5d, Ge 4s, Ge 4p and Se 4p. A shell may have gaps between its marks, so its centre is a mean and needn't be a level. Weight in a distant band can pull a mark far out, and the centre too.", "The shares of the highest filled and the lowest empty state are means over any states that are degenerate with them. Those within 0.3 eV can differ, since a flatter band nearby can outweigh that state.", "The rest of the states lies in shells that aren't named, such as most elements' outer s, or in no orbital, as between the atoms. Most metals' empty p shells aren't projected on, so their neighbours' counts and shares take in part of that weight.", "The d shell of La is wide enough to take in part of the neighbours' states, so its weight in the filled states can be too high.", "The f shell of La is empty in the free atom, so its count is mixed in from other states, and its weight in the filled states depends much on the projection.", "r²SCAN puts the empty f levels of La too low, so their share of the lowest empty states can be too high.", "These states are calculated without spin–orbit coupling, which would split Au 5d and Se 4p.", "The remaining notes are on the crystal's structure and ground state.", "The gap in r²SCAN+rVV10 is typically 20 to 30% too narrow, by our tests."], "structure": {"cell": {"a": 10.788, "c": 6.163}, "sites": [["La", "6c", 0.1288, 0.3564, 0], ["Au", "2a", 0, 0, 0.0261], ["Ge", "2b", "1/3", "2/3", 0.4133], ["Se", "2b", "1/3", "2/3", 0.7911], ["Se", "6c", 0.0967, 0.2679, 0.5142], ["Se", "6c", 0.1025, 0.5812, 0.2606]], "relaxed_in": "r²SCAN+rVV10", "starting_structure": "a guess, made by putting other elements into another crystal's structure, and relaxing or resizing it with learned potentials"}, "values": {"filled_shells": {"La 5d": {"electrons_per_atom": 1.8, "centre_eV": null, "lower_mark_eV": null, "upper_mark_eV": -0.9}, "La 4f": {"electrons_per_atom": 0.2, "centre_eV": -1.31, "lower_mark_eV": -3.3, "upper_mark_eV": -0.3}, "Au 5d": {"electrons_per_atom": 9.5, "centre_eV": -3.5, "lower_mark_eV": -4.6, "upper_mark_eV": -1.1}, "Ge 4s": {"electrons_per_atom": 1.3, "centre_eV": -9.53, "lower_mark_eV": -13.8, "upper_mark_eV": -6.5}, "Ge 4p": {"electrons_per_atom": 2.3, "centre_eV": null, "lower_mark_eV": null, "upper_mark_eV": -2.4}, "Se 4p": {"electrons_per_atom": 4.6, "centre_eV": -2.28, "lower_mark_eV": -4.8, "upper_mark_eV": -0.7}}, "shares_within_0.3_eV_of_the_valence_band_top_percent": {"Se 4p": 75, "Au 5d": 10, "La 5d": 7, "La 4f": 5, "Ge 4p": 1, "the rest": 3}, "shares_within_0.3_eV_of_the_conduction_band_bottom_percent": {"Se 4p": 34, "Ge 4s": 21, "La 5d": 20, "La 4f": 13, "Ge 4p": 1, "the rest": 11}, "shares_of_the_highest_filled_state_percent": {"Se 4p": 76, "Au 5d": 9, "La 4f": 6, "La 5d": 5, "Ge 4p": 1, "the rest": 3}, "shares_of_the_lowest_empty_state_percent": {"Se 4p": 36, "Ge 4s": 24, "La 5d": 14, "La 4f": 11, "the rest": 14}}, "ground_state": {"method": "r²SCAN+rVV10", "program": "our DFT code", "energy_above_hull_meV_per_atom": 0, "magnetic_order": "none"}, "notes_on_the_results": {"notes": ["Part of La 5d lies far down, among the s bands, which pull its lower mark down to −11.1 eV, and can pull its centre too, which comes out at −3.13 eV, so neither is given as a value.", "Part of Ge 4p lies far down, among the s bands, which pull its lower mark down to −12.6 eV, and can pull its centre too, which comes out at −5.73 eV, so neither is given as a value."]}, "run_times": {"this_property": ["Our DFT code, r²SCAN+rVV10 single point with density of states (24 atoms, 36 k-points, 324-point k-mesh for the density of states): 1.9 min on 16 vCPUs (AMD EPYC)."]}}